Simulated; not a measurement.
{"formula": "FrTlCl3", "space_group": "Fm-3m", "property": "Bader charges", "method": {"name": "r²SCAN+rVV10, with Bader's analysis of the density", "program": "our DFT code", "known_error": "In our tests on over 100 crystals, our DFT code's and VASP's mean charges of an element differed by 0.01 e in the median, and by about 0.3 e at most, in perchlorates, where our DFT code's match a calculation with all the electrons."}, "notes": ["Sites are numbered by element in the order of the structure's list, and are given only where an element's atoms differ by 0.05 e or more.", "A Bader charge is not an oxidation state: in a salt it's usually smaller, and in an alloy it also counts how the atoms share the space.", "Our own script averages the atoms' charges, and gives any maximum of the density on a bond between two like atoms of a non-metal or metalloid to those atoms.", "The values leave out spin–orbit coupling.", "The remaining notes are on the crystal's structure and ground state.", "Nearly all the compounds of Fr from which the hull is built are copies of like elements' compounds, so a missing competing phase is likelier than usual.", "The gap of a halide in r²SCAN+rVV10 is typically 25 to 35% too narrow, by our tests."], "values": {"mean_charges_e": {"Fr": 0.9, "Tl": 1.07, "Cl": -0.66}, "charges_of_unlike_sites_e": {"Tl1": 1.35, "Tl2": 0.78}, "mean_basin_volumes_Å3": {"Fr": 46.0, "Tl": 22.3, "Cl": 33.7}}, "structure": {"cell": {"a": 11.085}, "sites": [["Fr", "8c", 0.25, 0.25, 0.25], ["Tl", "4a", 0, 0, 0], ["Tl", "4b", 0.5, 0.5, 0.5], ["Cl", "24e", 0.2344, 0, 0]], "relaxed_in": "r²SCAN+rVV10", "starting_structure": "a guess, made by putting other elements into another crystal's structure, with its cell estimated from like compounds, by learned potentials and a fit to DFT's volumes"}, "ground_state": {"method": "r²SCAN+rVV10", "program": "our DFT code", "energy_above_hull_meV_per_atom": 5, "magnetic_order": "none"}, "run_times": {"this_property": ["Our DFT code, r²SCAN+rVV10 single point with Bader charges (10 atoms, 5×5×5 k-mesh): 25 s on 4 vCPUs (Intel Xeon)."]}}